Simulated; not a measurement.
{"formula": "BaNi4In6", "space_group": "I-42m", "property": "Bader charges", "method": {"name": "r²SCAN, with Bader's analysis of the density", "program": "our DFT code", "known_error": "In our tests on over 100 crystals, our DFT code's and VASP's mean charges of an element differed by 0.01 e in the median, and by about 0.3 e at most, in perchlorates, where our DFT code's match a calculation with all the electrons."}, "notes": ["A Bader charge is not an oxidation state: in a salt it's usually smaller, and in an alloy it also counts how the atoms share the space.", "Our own script averages the atoms' charges, and gives any maximum of the density on a bond between two like atoms of a non-metal or metalloid to those atoms.", "Electrons between the atoms, as in an electride, count as an atom's unless the density has a maximum there."], "values": {"mean_charges_e": {"Ba": 1.07, "Ni": -0.5, "In": 0.15}, "mean_basin_volumes_Å3": {"Ba": 24.6, "Ni": 15.4, "In": 22.8}}, "structure": {"cell": {"a": 6.814, "c": 9.587}, "sites": [["Ba", "2a", 0, 0, 0], ["Ni", "8i", 0.1534, 0.1534, 0.4241], ["In", "4c", 0, 0.5, 0], ["In", "8i", 0.1868, 0.1868, 0.7056]], "relaxed_in": "r²SCAN", "starting_structure": "a guess, made by putting other elements into a known structure and scaling its cell"}, "ground_state": {"method": "r²SCAN", "program": "our DFT code", "energy_above_hull_meV_per_atom": 83, "magnetic_order": "none"}, "run_times": {"this_property": ["Our DFT code, r²SCAN single point with Bader charges (11 atoms, 384 k-points): 35 s on 4 vCPUs (AMD EPYC)."]}}